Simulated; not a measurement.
{"series": "Grain boundaries in TaC (rock salt): the misorientation of the (113) twin, on other planes through [1-10]", "what_changes": "the plane's inclination to (113)", "about": "These values are gathered from the members' own records, and the series may have further members that aren't given here. A pair of members is compared in the methods that have both. The methods disagree on it if two put it in opposite orders, each by more than any stated margin, and it's otherwise too close to tell if one is within that margin. Signs are counted likewise. A percentage is null where the mean size is within the margin. Agreement between methods doesn't show that they're right.", "quantities": [{"quantity": "the boundary's energy, in J/m²", "methods_and_checks": [{"for": ["0.0°, Σ11 (113)[1-10] symmetric tilt boundary"], "about": "DFT at 0 K in the DFT code, on the lowest form that a search with potentials found, but for any that was set aside. r²SCAN relaxed it, and PBEsol and RPBE are single points, scaled to their own bulk volumes. The boundary has the crystal's own composition. The parted faces keep the boundary's repeat, with no larger reconstruction, and may keep part of the boundary. A larger repeat or a further search may find a weaker cut. Our energies of conducting compounds' boundaries have no lab check, as we found no usable measurement."}, {"for": ["90°, Σ11 (332)[1-10] symmetric tilt boundary"], "about": "DFT at 0 K in the DFT code, on the lowest form that a search with potentials found, but for any that was set aside. r²SCAN relaxed it, and PBEsol and RPBE are single points, scaled to their own bulk volumes. The boundary has the crystal's own composition. The parted faces keep the boundary's repeat, or a small multiple of it, with no larger reconstruction, and may keep part of the boundary. A larger repeat or a further search may find a weaker cut. Our energies of conducting compounds' boundaries have no lab check, as we found no usable measurement."}], "members": [{"member": "0.0°, Σ11 (113)[1-10] symmetric tilt boundary", "r²SCAN": 1.977, "PBEsol": 1.833, "RPBE": 1.752}, {"member": "90°, Σ11 (332)[1-10] symmetric tilt boundary", "note": "Few or none of the search's random starts led straight to this form, so a lower one may well exist.", "r²SCAN": 2.079, "PBEsol": 2.02, "RPBE": 1.899}], "agreement": {"margin": 0.02, "all methods": {"on_each_member's_sign": {"agree": 2, "disagree": 0}, "on_each_pair's_order": {"agree": 1, "disagree": 0}}, "PBEsol against r²SCAN": {"on_each_member's_sign": {"agree": 2, "disagree": 0}, "on_each_pair's_order": {"agree": 1, "disagree": 0}, "mean_difference": -0.102, "mean_absolute_difference_as_percent_of_the_mean_size": 5.0, "mean_absolute_difference_in_changes_between_members_as_percent_of_their_mean_size": 83.3}, "RPBE against r²SCAN": {"on_each_member's_sign": {"agree": 2, "disagree": 0}, "on_each_pair's_order": {"agree": 1, "disagree": 0}, "mean_difference": -0.203, "mean_absolute_difference_as_percent_of_the_mean_size": 10.0, "mean_absolute_difference_in_changes_between_members_as_percent_of_their_mean_size": 44.1}}}, {"quantity": "the work of separation, in J/m²", "methods_and_checks": [{"for": ["0.0°, Σ11 (113)[1-10] symmetric tilt boundary"], "about": "DFT at 0 K in the DFT code, on the lowest form that a search with potentials found, but for any that was set aside. r²SCAN relaxed it, and PBEsol and RPBE are single points, scaled to their own bulk volumes. The boundary has the crystal's own composition. The parted faces keep the boundary's repeat, with no larger reconstruction, and may keep part of the boundary. A larger repeat or a further search may find a weaker cut. Our energies of conducting compounds' boundaries have no lab check, as we found no usable measurement."}, {"for": ["90°, Σ11 (332)[1-10] symmetric tilt boundary"], "about": "DFT at 0 K in the DFT code, on the lowest form that a search with potentials found, but for any that was set aside. r²SCAN relaxed it, and PBEsol and RPBE are single points, scaled to their own bulk volumes. The boundary has the crystal's own composition. The parted faces keep the boundary's repeat, or a small multiple of it, with no larger reconstruction, and may keep part of the boundary. A larger repeat or a further search may find a weaker cut. Our energies of conducting compounds' boundaries have no lab check, as we found no usable measurement."}], "members": [{"member": "0.0°, Σ11 (113)[1-10] symmetric tilt boundary", "r²SCAN": 4.02, "PBEsol": 4.71, "RPBE": 3.47}, {"member": "90°, Σ11 (332)[1-10] symmetric tilt boundary", "note": "Few or none of the search's random starts led straight to this form, so a lower one may well exist.", "r²SCAN": 4.47, "PBEsol": 4.95, "RPBE": 3.69}], "agreement": {"margin": 0.04, "all methods": {"on_each_member's_sign": {"agree": 2, "disagree": 0}, "on_each_pair's_order": {"agree": 1, "disagree": 0}}, "PBEsol against r²SCAN": {"on_each_member's_sign": {"agree": 2, "disagree": 0}, "on_each_pair's_order": {"agree": 1, "disagree": 0}, "mean_difference": 0.585, "mean_absolute_difference_as_percent_of_the_mean_size": 13.8, "mean_absolute_difference_in_changes_between_members_as_percent_of_their_mean_size": 46.7}, "RPBE against r²SCAN": {"on_each_member's_sign": {"agree": 2, "disagree": 0}, "on_each_pair's_order": {"agree": 1, "disagree": 0}, "mean_difference": -0.665, "mean_absolute_difference_as_percent_of_the_mean_size": 15.7, "mean_absolute_difference_in_changes_between_members_as_percent_of_their_mean_size": 51.1}}}, {"quantity": "the excess volume, in Å³/Å²", "methods_and_checks": [{"for": ["0.0°, Σ11 (113)[1-10] symmetric tilt boundary"], "about": "DFT at 0 K in the DFT code, on the lowest form that a search with potentials found, but for any that was set aside. r²SCAN relaxed it, and PBEsol and RPBE are single points, scaled to their own bulk volumes. The boundary has the crystal's own composition. The parted faces keep the boundary's repeat, with no larger reconstruction, and may keep part of the boundary. A larger repeat or a further search may find a weaker cut. Our energies of conducting compounds' boundaries have no lab check, as we found no usable measurement."}, {"for": ["90°, Σ11 (332)[1-10] symmetric tilt boundary"], "about": "DFT at 0 K in the DFT code, on the lowest form that a search with potentials found, but for any that was set aside. r²SCAN relaxed it, and PBEsol and RPBE are single points, scaled to their own bulk volumes. The boundary has the crystal's own composition. The parted faces keep the boundary's repeat, or a small multiple of it, with no larger reconstruction, and may keep part of the boundary. A larger repeat or a further search may find a weaker cut. Our energies of conducting compounds' boundaries have no lab check, as we found no usable measurement."}], "members": [{"member": "0.0°, Σ11 (113)[1-10] symmetric tilt boundary", "r²SCAN": 0.1}, {"member": "90°, Σ11 (332)[1-10] symmetric tilt boundary", "note": "Few or none of the search's random starts led straight to this form, so a lower one may well exist.", "r²SCAN": 0.17}]}]}